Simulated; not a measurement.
{"formula": "Zr3RhGa5", "space_group": "P-62m", "property": "plasma frequency and Fermi velocity", "method": {"name": "r²SCAN", "program": "The DFT code and BoltzTraP2 26.3.1", "known_error": "In our tests on 28 metals, its plasma frequencies missed the measured ones by 13% in the median and were mostly too high, most of all in the magnets Fe and FeSn, at 1.7 and 2.6 times the measured."}, "notes": ["BoltzTraP2 interpolated the bands from 126 irreducible k-points. The sums over the Fermi surface are at 300 K, without spin–orbit coupling. The plasma frequency is Drude's, unscreened. All electrons are taken to have one mean free path λ, which isn't calculated. Correlations that make electrons heavier are left out."], "values": {"plasma_frequency_eV": 3.19, "rms_fermi_velocity_1e5_m_per_s": 4.52, "resistivity_times_mean_free_path_1e-16_ohm_m2": 22.8, "lowest_plasma_frequency_eV": 2.91, "highest_plasma_frequency_eV": 3.69, "resistivity_times_mean_free_path_along_best_axis_1e-16_ohm_m2": 14.3, "resistivity_times_mean_free_path_along_worst_axis_1e-16_ohm_m2": 32.6}, "structure": {"cell": {"a": 6.644, "c": 4.046}, "sites": [["Zr", "3f", 0.4119, 0, 0], ["Rh", "1a", 0, 0, 0], ["Ga", "2d", "1/3", "2/3", 0.5], ["Ga", "3g", 0.7546, 0, 0.5]], "relaxed_in": "r²SCAN", "starting_structure": "a guess, made by putting other elements into another crystal's structure, and relaxing or resizing it with learned potentials"}, "ground_state": {"method": "r²SCAN", "program": "dft", "energy_above_hull_meV_per_atom": 0, "magnetic_order": "none"}, "notes_on_the_results": {"notes": ["The plasma frequency is 2.91 eV in the ab plane and 3.69 along c, with a root mean square of 3.19. On their own k-mesh, these sums have 0.33 states per eV and atom at the Fermi level.", "The resistivity times λ is 32.6 × 10⁻¹⁶ Ω m² in the ab plane and 14.3 along c, with a harmonic mean of 22.8."]}, "run_times": {"this_property": ["r²SCAN single point with band energies, 2 runs (9 atoms, 360 k-points): 22 s (bands at 56 k-points) and 32 s (bands at 126 k-points) on 4 vCPUs (AMD EPYC).", "r²SCAN single point with band energies (9 atoms, 360 k-points, bands at 320 k-points): 23 s on 16 vCPUs (AMD EPYC).", "BoltzTraP2, band interpolation and Boltzmann transport, 2 runs (9 atoms, 6 bands): 4 s (126 irreducible k-points) and 6 s (56 irreducible k-points) on 4 vCPUs (Intel Xeon).", "Together these used 10 vCPU-minutes."]}}